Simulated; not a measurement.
{"reaction": "Sn(N(CH3)2)4 + HCOOH → Sn(N(CH3)2)3(HCOO) + HN(CH3)2", "what": "Protolysis in the gas: the HCOO of HCOOH takes the place of N(CH3)2 on Sn, and that leaves with its H.", "abbreviations": {"HCOO": "formate"}, "about": "One reaction of two uncharged molecules in the gas. The first is a precursor for atomic layer or chemical vapour deposition, a fragment of one or the product of its earlier exchanges, and the other a co-reactant, etchant, by-product or radical that it may meet. Such reactions run where doses overlap, and are only analogues of those on a surface. The reaction was listed by rule, so the same pair may react faster in another way, and its molecules may never have been made. Each is taken as a monomer, though some, such as BH3 and many of Al's, dimerise. Formulas show which atoms are joined, and no multiple bonds.", "method": {"program": "PySCF 2.15.1, in Gaussian basis sets with density fitting. Elements beyond Kr have scalar-relativistic core potentials, and lighter ones no relativity.", "search": "The learned potential OrbMol-v2 searched each molecule's shapes, conformers and spins. It sought the path from random guesses with the bonds half made, and by drawing the free molecules together, and followed each saddle down on both sides. Isomers of one complex are taken to interconvert freely.", "structures": "The lowest few forms of each molecule and the lowest path's saddles were relaxed in ωB97X-D3(BJ), in def2-TZVP with def2-SVP on C and H. So were that path's intermediates, and the reactants' complex and the deepest one where the potential binds them by over 34 kJ/mol, in one whole spin. That functional also gave the harmonic vibrations (by finite differences), the dipoles, the Mayer bond orders and the Hirshfeld charges, whose free atoms are spherical, spin-restricted Hartree–Fock ones.", "energies": "Single points on those structures in def2-TZVPD, with no counterpoise correction. ωB97M-V is the main method, and each molecule has the spin that is lowest in it. Open shells are unrestricted, and so is a singlet saddle, pair's complex or molecule with a partly filled d shell, where ωB97X-D3(BJ) finds that lower. Those states were tested for stability only in that functional, from which the others start. The d⁰ molecules of Cr, Ru and Os were tested too, unless a doubt says otherwise, but are taken as open shells only where all four functionals prefer that by 8 kJ/mol or more, since exact exchange favours it. Other singlet molecules are restricted and untested. r²SCAN has no exact exchange, and usually puts barriers too low. Spin–orbit coupling is left out, but for the levels of free O, OH and halogen atoms, which are from separate first-order PBE0 runs in our DFT code.", "thermal_terms": "Ideal gases at 1 bar, of rigid rotors with unscaled harmonic vibrations, each in one conformer. The entropy of modes under about 100 cm⁻¹ is damped by Grimme's formula. All the methods share these terms.", "rates": "Transition-state theory from the free reactants over each saddle, with Eckart's tunnelling. That is in series with their meeting, as hard spheres 5 Å across, and with the products' parting, by detailed balance with such a meeting (or for a single product, with its falling apart at kT/h). They're forward rates, in the limit of high pressure, with any complex in a steady state. An error of 10 kJ/mol changes one eightfold at 300 °C. The shared entropies' error can be tenfold too, and isn't in the spread."}, "known_errors": ["Against measurements on small molecules, ωB97M-V missed three of our five marks. Its reaction enthalpies are off by 7 kJ/mol on average (8%) in 27 cases with no transition metal, which passed, and by 20 (24%) in 14 with one, which missed. Its 16 rates of abstraction are off threefold on average, which passed. Its 12 other rates are off twentyfold, and their changes between like cases by 106%, which missed. The worst are its only two of transition metals: Ti(NMe2)4 with NH3 is ten million times too slow, for no known reason, and Fe(CO)4 with H2, which changes spin, 20,000 times too fast. Its 20 activation energies are off by 7 kJ/mol (42%), which missed. In that order CCSD(T), which lacks that Ti case, is off by 6%, 16%, elevenfold, eightfold and 21%. Four more cases have no calculated rate. Nearly all the rates are of silanes and germanes, and none is of Mo, W, Ru, Rh or Ir, nor of an exchange between centres, a silylation, an addition to an oxo or a transfer of O.", "In 47 random cases with a rate, most of them small, a separate search from other random starts gave one over ten times higher in 1 (2%), by 300,000 times, and over ten times lower in 2.", "DFT refines only the potential's lowest saddle for a stage, unless that fails. "], "molecules": {"Sn(N(CH3)2)4": {"spin": "singlet", "reacting_bonds": ["Sn–N 2.01 Å, order 0.87"], "charges_e": ["Sn +0.66"], "dipole_D": 0.01, "symmetry_number": 4}, "HCOOH": {"spin": "singlet", "reacting_bonds": ["H–O 0.97 Å, order 0.95"], "dipole_D": 1.52, "symmetry_number": 1}, "Sn(N(CH3)2)3(HCOO)": {"spin": "singlet", "reacting_bonds": ["Sn–O 2.09 Å, order 0.60; summed over that group's 2 donor atoms, 0.81"], "charges_e": ["Sn +0.69"], "dipole_D": 0.79, "symmetry_number": 1}, "HN(CH3)2": {"spin": "singlet", "reacting_bonds": ["H–N 1.01 Å, order 0.98"], "dipole_D": 1.07, "symmetry_number": 1}}, "reaction_enthalpy_at_298_K_kJ_mol": {"ωB97M-V": -63.6, "PW6B95-D3(BJ)": -64.9, "PBE0-D3(BJ)": -60.1, "r²SCAN-D4": -69.4, "range": "9.3 kJ/mol, 14% of their mean size", "signs": "agree"}, "of_which_zero_point_kJ_mol": 4.0, "reaction_entropy_at_298_K_J_mol_K": 14.5, "ωB97M-V_reaction_free_energy_at_1_bar_kJ_mol": {"100 °C": -69.3, "200 °C": -71.2, "300 °C": -73.1, "400 °C": -75.1}, "paths": [{"whole_spin": "singlet", "tries": 88, "path": "The lowest found. A lower one may exist.", "stages": [{"no_barrier": "On the potential the free reactants can fall together into the products' complex with no barrier. ωB97X-D3(BJ) single points at 20 places on that approach, from +6 to -112 kJ/mol over those molecules in their lowest spins, show none over 4 kJ/mol, though one between two of them wouldn't show, and that functional and basis tend to bind more than ωB97M-V does."}], "lowest_complexes_found": [{"what": "the products' complex", "enthalpy_over_the_free_reactants_at_298_K_kJ_mol": {"ωB97M-V": -116.6, "PW6B95-D3(BJ)": -112.8, "PBE0-D3(BJ)": -104.3, "r²SCAN-D4": -122.9, "range": "18.6 kJ/mol, 16% of their mean size", "signs": "agree"}, "entropy_at_298_K_J_mol_K": -181.7, "parting": ["Sn–N 2.40 Å, order 0.40", "H–O 2.53 Å, order 0.00"], "forming": ["Sn–O 2.28 Å, order 0.47; summed over that group's 2 donor atoms, 0.90", "H–N 1.02 Å, order 0.94"], "charge_on_the_first_reactants_atoms_e": 0.13}, {"what": "the reactants' complex", "enthalpy_over_the_free_reactants_at_298_K_kJ_mol": {"ωB97M-V": -52.6, "PW6B95-D3(BJ)": -48.1, "PBE0-D3(BJ)": -57.0, "r²SCAN-D4": -57.8, "range": "9.7 kJ/mol, 18% of their mean size", "signs": "agree"}, "entropy_at_298_K_J_mol_K": -151.5, "parting": ["Sn–N 2.06 Å, order 0.73", "H–O 1.04 Å, order 0.81"], "forming": ["Sn–O 3.76 Å, order 0.03", "H–N 1.59 Å, order 0.15"], "charge_on_the_first_reactants_atoms_e": 0.14}]}], "rates": {"no_saddle": "The methods enter only by the reaction's free energy, so their agreement says nothing of the rate's error.", "°C": [100, 200, 300, 400], "log10_rate_constant_cm3_per_molecule_and_s": {"hard spheres": [-9.5, -9.4, -9.4, -9.3]}, "ωB97M-V_log10_chance_per_collision": [0.0, 0.0, 0.0, 0.0], "ωB97M-V_limited_at_300_°C_by": "the reactants' meeting, so this is only a ceiling, and the need to line up can make the real rate far lower"}, "run_times": ["search over shapes, conformers and spins, with the learned potential OrbMol-v2, 2 runs (32 to 37 atoms): 146 to 261 s each on 16 vCPUs (AMD EPYC, Intel Xeon).", "ωB97X-D3(BJ) relaxations and vibrations, and single points in four functionals, in PySCF, 2 runs (32 to 37 atoms): 4,216 to 5,681 s each on 16 vCPUs (AMD EPYC).", "search over shapes, conformers and spins, with the learned potential OrbMol-v2, 2 runs (5 to 10 atoms): 21 to 25 s each on 4 vCPUs (AMD EPYC).", "ωB97X-D3(BJ) relaxations and vibrations, and single points in four functionals, in PySCF, 2 runs (5 to 10 atoms): 63 to 95 s each on 4 vCPUs (AMD EPYC).", "search for a reaction's path, with the learned potential OrbMol-v2 (42 atoms): 3,373 s on 16 vCPUs (AMD EPYC).", "ωB97X-D3(BJ) single points along a path, in PySCF (42 atoms): 2,730 s on 32 vCPUs (Intel Xeon).", "ωB97X-D3(BJ) relaxation of a complex, its vibrations, and single points in four functionals, in PySCF, 2 runs (42 atoms): 11,154 to 11,634 s each on 32 vCPUs (AMD EPYC)."]}